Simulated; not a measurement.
{"formula": "VTc2O9", "space_group": "Cmc2_1", "property": "effective masses", "method": {"name": "r²SCAN+rVV10 without spin–orbit coupling or phonons, as the bare bands' conductivity masses, averaged over each edge's carriers at 300 K", "program": "The DFT code and BoltzTraP2 26.3.1", "known_error": "We have no test on magnets or on bands as narrow as its holes', whose masses depend strongly on the functional, and whose real carriers often hop as small polarons."}, "notes": ["The layers lie in the ac plane.", "A carrier's mass is the harmonic mean over directions.", "The distance to the next band is the least at one k-point, among the states within 0.1 eV of the edge.", "The masses are averaged over magnetic domains.", "The moments are held in their order, which a real crystal may have lost at 300 K. Another order, even of nearly the same energy, can halve or double a heavy mass.", "Values are capped at 50 mₑ. A heavier mass is only rough, and the interpolation's noise can make it far too light.", "The remaining notes are on the crystal's structure and ground state.", "Without a U, the gap in r²SCAN+rVV10 of a compound with moments on an open d shell can be several times too narrow.", "r²SCAN+rVV10 can choose the wrong magnetic order, or give one to a crystal that really has none."], "caution": "Some of these results are doubtful; see the notes after them.", "structure": {"cell": {"a": 5.58, "b": 14.423, "c": 8.75}, "sites": [["V", "4a", 0, 0.1169, 0], ["Tc", "4a", 0, 0.2242, 0.4192], ["Tc", "4a", 0, 0.4745, 0.0934], ["O", "4a", 0, 0.0659, 0.8423], ["O", "4a", 0, 0.1295, 0.5309], ["O", "4a", 0, 0.1926, 0.2317], ["O", "4a", 0, 0.3997, 0.242], ["O", "4a", 0, 0.4161, 0.9265], ["O", "8b", 0.2447, 0.212, 0.9634], ["O", "8b", 0.2517, 0.4536, 0.6052]], "relaxed_in": "r²SCAN+rVV10", "starting_structure": "a guess, made by putting other elements into another crystal's structure, and relaxing or resizing it with learned potentials"}, "values": {"electron_mass_mₑ": 2.2, "electron_masses_by_direction_mₑ": {"along a": 0.95, "along c": 4.3, "along b": 15}, "electron_mass_within_layers_mₑ": 1.6, "electron_density_of_states_mass_mₑ": 3.0, "effective_density_of_conduction_states_at_300_K_per_cm3": 1.3e+20, "distance_to_the_next_conduction_band_of_its_spin_eV": 0.01, "hole_mass_mₑ": 19, "hole_masses_by_direction_mₑ": {"along a": 6.9, "along c": "over 50", "along b": "over 50"}, "hole_mass_within_layers_mₑ": 13, "hole_density_of_states_mass_mₑ": 18, "effective_density_of_valence_states_at_300_K_per_cm3": 1.8e+21, "distance_to_the_next_valence_band_of_its_spin_eV": 0.0}, "ground_state": {"method": "r²SCAN+rVV10", "program": "dft", "energy_above_hull_meV_per_atom": 8, "magnetic_order": "antiferromagnetic"}, "notes_on_the_results": {"notes": ["Holes: 6.92 mₑ along a, 100 along c and 310 along b, with a harmonic mean of 19.0. Within the layers the mass runs from 6.92 mₑ along a to 100 along c, with a harmonic mean of 12.9, or 12.2 with the heavier counted as 50. Their density-of-states mass, with all bands and valleys, is 17.5 mₑ. At the edge's own wavevector, the next band of its spin lies 0.03 eV lower. Among the states within 0.1 eV of the edge, that vertical distance falls to zero.", "The gap of these bands, 0.90 eV, is well under HSE06's, 2.16, but HSE06 can overstate the gaps of such compounds, so either may be the nearer.", "The magnetic cell is twice as large as the crystal's primitive cell. That folds the bands, so the next band can be the same one, brought from another wavevector."]}, "run_times": {"this_property": ["r²SCAN+rVV10 single point with band energies, 6 runs (48 atoms, 60 k-points, spin-polarised): from 72 s (bands at 26 k-points) to 13 min (bands at 320 k-points) on 16 vCPUs (Intel Xeon), summing to 47 min.", "BoltzTraP2, band interpolation and Boltzmann transport (48 atoms, 18 bands, 437 irreducible k-points): 5 s on 4 vCPUs (AMD EPYC).", "Together these used 12 vCPU-hours."]}}